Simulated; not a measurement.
{"formula": "In2Ta3Te6", "space_group": "R32", "property": "plasma frequency and Fermi velocity", "method": {"name": "r²SCAN+rVV10", "program": "The DFT code and BoltzTraP2 26.3.1", "known_error": "In our tests on 28 metals, its plasma frequencies missed the measured ones by 13% in the median and were mostly too high, most of all in the magnets Fe and FeSn, at 1.7 and 2.6 times the measured."}, "notes": ["BoltzTraP2 interpolated the bands from 3598 irreducible k-points. The sums over the Fermi surface are at 300 K, without spin–orbit coupling. The plasma frequency is Drude's, unscreened. All electrons are taken to have one mean free path λ, which isn't calculated. Correlations that make electrons heavier are left out."], "values": {"plasma_frequency_eV": 1.88, "rms_fermi_velocity_1e5_m_per_s": 3.14, "resistivity_times_mean_free_path_1e-16_ohm_m2": 47.0, "lowest_plasma_frequency_eV": 1.18, "highest_plasma_frequency_eV": 2.14, "resistivity_times_mean_free_path_along_best_axis_1e-16_ohm_m2": 37.0, "resistivity_times_mean_free_path_along_worst_axis_1e-16_ohm_m2": 103}, "structure": {"cell": {"a": 6.435, "c": 25.932}, "sites": [["In", "6c", 0, 0, 0.1665], ["Ta", "3a", 0, 0, 0], ["Ta", "6c", 0, 0, 0.3331], ["Te", "18f", -0.0002, 0.3312, 0.4022]], "relaxed_in": "r²SCAN+rVV10", "starting_structure": "a guess, made by putting other elements into another crystal's structure, and relaxing or resizing it with learned potentials"}, "ground_state": {"method": "r²SCAN+rVV10", "program": "dft", "energy_above_hull_meV_per_atom": 94, "magnetic_order": "none"}, "notes_on_the_results": {"notes": ["The plasma frequency is 2.14 eV in the ab plane and 1.18 along c, with a root mean square of 1.88. On their own k-mesh, these sums have 0.39 states per eV and atom at the Fermi level.", "The resistivity times λ is 37.0 × 10⁻¹⁶ Ω m² in the ab plane and 103 along c, with a harmonic mean of 47.0."]}, "run_times": {"this_property": ["r²SCAN+rVV10 single point with band energies, 13 runs (11 atoms, 196 k-points): from 16 s (bands at 32 k-points) to 2.8 min (bands at 1,465 k-points) on 16 vCPUs, summing to 15 min.", "BoltzTraP2, band interpolation and Boltzmann transport, 5 runs (11 atoms, 4 bands): from 2 s (32 irreducible k-points) to 11 s (1,465 irreducible k-points) on 4 vCPUs (Intel Xeon), summing to 20 s.", "BoltzTraP2, band interpolation and Boltzmann transport (11 atoms, 4 bands, 3,598 irreducible k-points): 42 s on 32 vCPUs (AMD EPYC).", "Together these used 4.3 vCPU-hours."]}}